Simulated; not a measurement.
{"formula": "Rh5In2As", "space_group": "Pbam", "property": "Bader charges", "method": {"name": "r²SCAN, with Bader's analysis of the density", "program": "our DFT code", "known_error": "In our tests on over 100 crystals, our DFT code's and VASP's mean charges of an element differed by 0.01 e in the median, and by about 0.3 e at most, in perchlorates, where our DFT code's match a calculation with all the electrons."}, "notes": ["A Bader charge is not an oxidation state: in a salt it's usually smaller, and in an alloy it also counts how the atoms share the space.", "Our own script averages the atoms' charges, and gives any maximum of the density on a bond between two like atoms of a non-metal or metalloid to those atoms.", "Electrons between the atoms, as in an electride, count as an atom's unless the density has a maximum there."], "structure": {"cell": {"a": 5.537, "b": 10.536, "c": 4.198}, "sites": [["Rh", "2a", 0, 0, 0], ["Rh", "4g", 0.1079, 0.2732, 0], ["Rh", "4h", 0.1628, 0.5991, 0.5], ["In", "4h", 0.1338, 0.8534, 0.5], ["As", "2c", 0, 0.5, 0]], "relaxed_in": "r²SCAN", "starting_structure": "a guess, made by putting other elements into another crystal's structure, and relaxing or resizing it with learned potentials"}, "values": {"mean_charges_e": {"Rh": -0.34, "In": 0.8, "As": 0.13}, "mean_basin_volumes_Å3": {"Rh": 16.2, "In": 13.8, "As": 13.9}}, "ground_state": {"method": "r²SCAN", "program": "our DFT code", "energy_above_hull_meV_per_atom": 71, "magnetic_order": "none"}, "run_times": {"this_property": ["Our DFT code, r²SCAN single point with Bader charges (16 atoms, 378 k-points): 23 s on 16 vCPUs (Intel Xeon)."]}}